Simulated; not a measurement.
{"formula": "Gd6BiO12", "space_group": "R-3", "property": "Bader charges", "method": {"name": "r²SCAN, with Bader's analysis of the density", "program": "our DFT code", "known_error": "In our tests on over 100 crystals, our DFT code's and VASP's mean charges of an element differed by 0.01 e in the median, and by about 0.3 e at most, in perchlorates, where our DFT code's match a calculation with all the electrons."}, "notes": ["A Bader charge is not an oxidation state: in a salt it's usually smaller, and in an alloy it also counts how the atoms share the space.", "Our own script averages the atoms' charges, and gives any maximum of the density on a bond between two like atoms of a non-metal or metalloid to those atoms.", "Electrons between the atoms, as in an electride, count as an atom's unless the density has a maximum there.", "The values leave out spin–orbit coupling.", "The remaining notes are on the crystal's structure and ground state.", "Without a U, r²SCAN can turn an insulating oxide or halide with moments into a metal.", "r²SCAN can choose the wrong magnetic order in a metal."], "values": {"mean_charges_e": {"Gd": 2.17, "Bi": 2.59, "O": -1.3}, "mean_basin_volumes_Å3": {"Gd": 14.5, "Bi": 13.0, "O": 14.6}}, "structure": {"cell": {"a": 10.024, "c": 9.479}, "sites": [["Gd", "18f", 0.0464, 0.2571, 0.649], ["Bi", "3a", 0, 0, 0], ["O", "18f", 0.0348, 0.2225, 0.3997], ["O", "18f", 0.0418, 0.2, 0.8891]], "relaxed_in": "r²SCAN", "starting_structure": "a guess, made by putting other elements into another crystal's structure, and relaxing or resizing it with learned potentials"}, "ground_state": {"method": "r²SCAN", "program": "our DFT code", "energy_above_hull_meV_per_atom": 4, "magnetic_order": "ferromagnetic"}, "notes_on_the_results": {"notes": ["The remaining notes are on the crystal's structure and ground state.", "The ground state's Fermi level lies about 0.1 eV below a gap of about 2.1 eV, with 1 hole between them for every 19 atoms."]}, "run_times": {"this_property": ["Our DFT code, r²SCAN single point with Bader charges (19 atoms, 432 k-points, spin-polarised): 99 s on 16 vCPUs (Intel Xeon)."]}}